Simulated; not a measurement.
{"formula": "Zr4NbAl3", "space_group": "I4/mcm", "property": "Bader charges", "method": {"name": "r²SCAN, with Bader's analysis of the density", "program": "our DFT code", "known_error": "In our tests on over 100 crystals, our DFT code's and VASP's mean charges of an element differed by 0.01 e in the median, and by about 0.3 e at most, in perchlorates, where our DFT code's match a calculation with all the electrons."}, "notes": ["Sites are numbered by element in the order of the structure's list, and are given only where an element's atoms differ by 0.05 e or more.", "A Bader charge is not an oxidation state: in a salt it's usually smaller, and in an alloy it also counts how the atoms share the space.", "Our own script averages the atoms' charges, and gives any maximum of the density on a bond between two like atoms of a non-metal or metalloid to those atoms.", "Electrons between the atoms, as in an electride, count as an atom's unless the density has a maximum there.", "The remaining notes are on the crystal's structure and ground state.", "r²SCAN can give a metal moments that are too large, or that the real one lacks, and can choose the wrong order."], "caution": "The crystal's structure or ground state is in some doubt; see the notes after the results.", "values": {"mean_charges_e": {"Zr": 0.93, "Nb": -0.16, "Al": -1.19}, "charges_of_unlike_sites_e": {"Al1": -1.24, "Al2": -1.17}, "mean_basin_volumes_Å3": {"Zr": 17.9, "Nb": 20.8, "Al": 22.3}}, "structure": {"cell": {"a": 10.957, "c": 5.311}, "sites": [["Zr", "16k", 0.0806, 0.2224, 0], ["Nb", "4b", 0, 0.5, 0.25], ["Al", "4a", 0, 0, 0.25], ["Al", "8h", 0.1582, 0.6582, 0]], "relaxed_in": "r²SCAN", "starting_structure": "a guess, made by putting other elements into another crystal's structure, and relaxing or resizing it with learned potentials"}, "ground_state": {"method": "r²SCAN", "program": "our DFT code", "energy_above_hull_meV_per_atom": 19, "magnetic_order": "antiferromagnetic"}, "notes_on_the_results": {"notes": ["The remaining notes are on the crystal's structure and ground state.", "Learned potentials relaxed some other structures of this formula and put them higher, and DFT didn't calculate them, so one may still be lower."]}, "run_times": {"this_property": ["Our DFT code, r²SCAN single point with Bader charges (32 atoms, 160 k-points, spin-polarised): 74 s on 16 vCPUs (AMD EPYC)."]}}